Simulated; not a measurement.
{"formula": "Mn2As3", "space_group": "C2/m", "property": "Bader charges", "method": {"name": "r²SCAN, with Bader's analysis of the density", "program": "our DFT code", "known_error": "In our tests on over 100 crystals, our DFT code's and VASP's mean charges of an element differed by 0.01 e in the median, and by about 0.3 e at most, in perchlorates, where our DFT code's match a calculation with all the electrons."}, "notes": ["Sites are numbered by element in the order of the structure's list, and are given only where an element's atoms differ by 0.05 e or more.", "A Bader charge is not an oxidation state: in a salt it's usually smaller, and in an alloy it also counts how the atoms share the space.", "Our own script averages the atoms' charges, and gives any maximum of the density on a bond between two like atoms of a non-metal or metalloid to those atoms.", "Electrons between the atoms, as in an electride, count as an atom's unless the density has a maximum there.", "The remaining notes are on the crystal's structure and ground state.", "r²SCAN can give a metal moments that are too large, or that the real one lacks, and can choose the wrong order.", "r²SCAN's large moments on Mn made several metals' volumes over 5% too large in our tests."], "values": {"mean_charges_e": {"Mn": 0.86, "As": -0.57}, "charges_of_unlike_sites_e": {"As1": -0.59, "As2": -0.61, "As3": -0.51}, "mean_basin_volumes_Å3": {"Mn": 11.4, "As": 23.1}}, "structure": {"cell": {"a": 12.82, "b": 3.65, "c": 9.584, "beta": 124.74}, "sites": [["Mn", "4i", 0.1201, 0, 0.3422], ["Mn", "4i", 0.2467, 0, 0.1541], ["As", "4i", 0.1197, 0, 0.8372], ["As", "4i", 0.3571, 0, 0.4669], ["As", "4i", 0.3978, 0, 0.8617]], "relaxed_in": "r²SCAN", "starting_structure": "a guess, made by putting other elements into another crystal's structure, and relaxing or resizing it with learned potentials"}, "ground_state": {"method": "r²SCAN", "program": "our DFT code", "energy_above_hull_meV_per_atom": 65, "magnetic_order": "ferromagnetic"}, "run_times": {"this_property": ["Our DFT code, r²SCAN single point with Bader charges (10 atoms, 648 k-points, spin-polarised): 60 s on 16 vCPUs (AMD EPYC)."]}}